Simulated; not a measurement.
{"title": "Ar dissolved in Ni₂Al₃, between its sites and at its vacancies", "series": ["Ar in intermetallic compounds, at vacancies", "Ar in intermetallic compounds, between the sites", "Light impurities in Ni₂Al₃, at Al vacancies", "Light impurities in Ni₂Al₃, at Ni vacancies", "Light impurities in Ni₂Al₃, between the sites"], "method": "Plane-wave PAW DFT in VASP 6.6.1, in a neutral periodic cell of the ideal crystal, of fixed size, with no spin–orbit coupling. The supercells have no spin, though PBEsol tested the guest's main structures for a moment. The learned potentials PET-MAD-S 1.6 and PET-OMat-S 1.0 proposed structures and shaped the optimiser's steps, and give none of the values. r²SCAN relaxed them with quicker settings: a coarse 2×2×2 k-mesh, a smearing of 0.2 eV, a cutoff of 400 eV, and softer PAW datasets, some with fewer semicore shells. Those also gave the guest's force constants, by central differences with the host held still. Its final energies are single points at 500 eV, with the recommended or harder datasets, on a 5×5×5 mesh in the coarse mesh's density (Harris's energy), extrapolated from a smearing of 0.1 eV to none. For those each structure was given any symmetry that it had within 0.1 Å, and stretched to those datasets' lattice, which was relaxed at 800 eV. r²SCAN+rVV10, PBEsol and RPBE gave single points at those structures on the coarse mesh, stretched to each one's own lattice (for r²SCAN+rVV10 only to first order, by the pressure), and take r²SCAN's correction for the mesh and its force constants. Each relaxed its own gases and elements.", "search": "Each potential relaxed the guest from starts all over the crystal and within 2.8 Å of each vacancy, and shook the lowest forms. Forms with a neighbour of another element in the vacancy, and the guest at that neighbour's site, were also sought. r²SCAN screened the unlike low ones by single points, and relaxed the likeliest. A lower form can be missed, and the guest meets no other defect or guest. Twenty random cases were searched again, harder and from another seed but with the same potentials. They gave no lower interstitial, and one trap that was 0.04 eV lower. ", "definitions": "A solution energy is that of putting one guest atom in the crystal, in the lowest form found, and is positive where that costs energy. It's static unless it has the zero-point energies, of the guest and the gas alone. At a vacancy the guest may take the empty site or lie beside it, and the removed atom joins its own pure element (face-centred cubic Al; face-centred cubic Ni), so those energies are lower in a crystal that is poor in that element, and the sites are not for one equilibrium. A binding energy is that gained when an interstitial guest meets a vacancy that is already there. A solubility is the guests per host atom in equilibrium with 1 bar of each named gas, for an ideal gas and guests that don't meet. Above about −2 it only says how far the guest's activity must fall for the solution to be dilute, and any compound that the guest forms with the host would cap it. Values at a temperature count the guest's own harmonic vibrations and its equivalent places, but not the host's vibrations, expansion, melting or changes of phase, which can be worth a decade or two. A relaxation volume is the defect's swelling of the crystal at a fixed shape: the rise in the cell's pressure times its volume, over the bulk modulus for an even scaling of the perfect crystal. A free crystal's can differ much where the crystal is anisotropic or its atoms shift under pressure, and a small one even in sign. The strain energy is roughly what the even swelling would release, and hasn't been taken off.", "known_errors": "We found no sound measurement for this sort of guest and host, so these values are unchecked. In tests, a still finer mesh moved solution and binding energies by up to 0.07 eV (6%) in eight cases, harder datasets at 600 eV by up to 0.04 eV (1%) in six, and a self-consistent density moved five solution energies by up to 0.03 eV (1%). Seventeen metals' vacancies were within 3% of a second program's. The fine mesh's own correction can be 0.6 eV (20 to 60%), so the other methods, which borrow it, aren't wholly independent. The cell's size wasn't tested. Relaxation volumes come from the coarse mesh, and were up to 12% off for five interstitials, and probably about 20% for copper's vacancy, though one doubtful test gave 50%.", "host": {"name": "Ni₂Al₃", "structure": "Ni₂Al₃ type", "space_group": "P-3m1 (164)", "r²SCAN lattice constants, Å": [4.002, 4.001, 4.866], "r²SCAN bulk modulus, under a uniform stretch with no relaxation, GPa": 145, "supercell": "90 sites, about 12 Å or more from their images", "formation energy, eV per atom": {"r²SCAN": -0.65, "r²SCAN+rVV10": -0.64, "PBEsol": -0.62, "RPBE": -0.6}, "r²SCAN mean Bader charges, e": {"Ni": -2.64, "Al": 1.76}}, "forms": {"as an interstitial": {"solution energy, eV": {"from Ar gas": {"static": {"r²SCAN": 6.78, "r²SCAN+rVV10": 6.6, "PBEsol": 6.21, "RPBE": 6.58}, "with zero-point energies": {"r²SCAN": 6.82, "r²SCAN+rVV10": 6.65, "PBEsol": 6.25, "RPBE": 6.62}}}, "agreement": "r²SCAN, r²SCAN+rVV10, PBEsol and RPBE put the static solution energy from Ar gas from 6.21 to 6.78 eV, a spread of 8% of r²SCAN's value.", "log₁₀ of the solubility in this form": {"under Ar": {"100 °C": {"r²SCAN": -98.5, "r²SCAN+rVV10": -96.2, "PBEsol": -90.9, "RPBE": -95.9}, "400 °C": {"r²SCAN": -57.5, "r²SCAN+rVV10": -56.3, "PBEsol": -53.3, "RPBE": -56.1}, "800 °C": {"r²SCAN": -38.5, "r²SCAN+rVV10": -37.7, "PBEsol": -35.9, "RPBE": -37.6}}}, "r²SCAN's lowest form": {"form": "The guest lies 0.91 Å from the nearest site, which is one of Ni. Sites with no atom of their own within 0.7 Å: Ni (0.9 Å from the guest), Al (1.7 Å from the guest). An atom of Al (2.5 Å from the guest) lies off the sites, or shares one. An atom of Ni (3.2 Å from the guest) lies off the sites, or shares one.", "guest's nearest atoms' distances, Å": {"Al": [2.23, 2.49, 2.78, 2.78], "Ni": [2.87]}, "guest's Bader charge, e": -0.35, "guest's Bader volume, Å³": 17.7, "quanta of the guest's vibrations, meV": [21, 26, 36], "relaxation volume, Å³": 19.6, "strain energy of the fixed cell, eV": 0.14, "atoms around the guest (x y z from it, Å)": "Al 0.62 -0.36 -2.11; Al -2.13 1.23 -0.41; Al -1.57 -1.48 1.74; Al 0.50 2.10 1.74; Ni -1.58 0.91 2.21; Al 2.75 0.96 -0.31; Al 0.55 -2.86 -0.31; Al 0.51 -0.30 3.10; Al 2.45 -1.42 1.47; Ni 2.59 -1.50 -1.12; Ni -1.51 0.87 -2.76; Ni 0.48 -2.63 2.14; Ni 2.52 0.90 2.14"}}, "at the Al vacancy": {"site": "Al has 2 kinds of site, and its lowest vacancy found is on the Wyckoff site 1a alone, and on the site 2d with the guest, so the binding energy includes that move.", "lone vacancy's formation energy, eV": {"r²SCAN": 3.21, "r²SCAN+rVV10": 3.28, "PBEsol": 3.15, "RPBE": 2.75}, "solution energy, with the making of the vacancy, eV": {"from Ar gas": {"static": {"r²SCAN": 6.5, "r²SCAN+rVV10": 6.37, "PBEsol": 6.06, "RPBE": 6.21}, "with zero-point energies": {"r²SCAN": 6.53, "r²SCAN+rVV10": 6.4, "PBEsol": 6.09, "RPBE": 6.24}}}, "binding energy, eV": {"static": {"r²SCAN": 3.49, "r²SCAN+rVV10": 3.51, "PBEsol": 3.3, "RPBE": 3.12}, "with zero-point energies": {"r²SCAN": 3.5, "r²SCAN+rVV10": 3.52, "PBEsol": 3.31, "RPBE": 3.13}}, "agreement": "r²SCAN, r²SCAN+rVV10, PBEsol and RPBE put the static binding energy from 3.12 to 3.51 eV, a spread of 11% of r²SCAN's value.", "log₁₀ of the vacancies per host atom that would trap half of the guests": {"100 °C": {"r²SCAN": -48.2, "r²SCAN+rVV10": -48.5, "PBEsol": -45.7, "RPBE": -43.3}, "400 °C": {"r²SCAN": -27.2, "r²SCAN+rVV10": -27.4, "PBEsol": -25.8, "RPBE": -24.5}, "800 °C": {"r²SCAN": -17.5, "r²SCAN+rVV10": -17.6, "PBEsol": -16.6, "RPBE": -15.8}}, "in r²SCAN": {"form": "The guest lies 1.06 Å from the nearest site, which is one of Al. Sites with no atom of their own within 0.7 Å: Al (1.1 Å from the guest), Ni (1.5 Å from the guest). An atom of Ni (2.9 Å from the guest) lies off the sites, or shares one.", "guest's nearest atoms' distances, Å": {"Al": [2.48, 2.83, 2.83, 3.16, 3.16], "Ni": [2.87, 2.91]}, "guest's Bader charge, e": -0.21, "guest's Bader volume, Å³": 19.1, "quanta of the guest's vibrations, meV": [15, 21, 25], "relaxation volume, Å³": 9.8, "strain energy of the fixed cell, eV": 0.04, "atoms around the guest (x y z from it, Å)": "Al 0.00 -2.44 0.45; Al -2.20 1.71 0.45; Al 2.20 1.71 0.45; Ni 0.00 -2.04 -2.02; Ni 0.00 2.90 -0.27; Al 2.00 -0.78 2.32; Al -2.00 -0.78 2.32; Ni -2.01 1.62 -1.96; Ni 2.01 1.62 -1.96; Al -1.98 -0.74 -2.69; Al 1.98 -0.74 -2.69; Ni 0.00 0.39 -3.40; Al 0.00 2.64 2.22"}}, "at the Ni vacancy": {"lone vacancy's formation energy, eV": {"r²SCAN": 2.14, "r²SCAN+rVV10": 2.15, "PBEsol": 2.06, "RPBE": 1.93}, "solution energy, with the making of the vacancy, eV": {"from Ar gas": {"static": {"r²SCAN": 7.45, "r²SCAN+rVV10": 7.3, "PBEsol": 7.01, "RPBE": 7.11}, "with zero-point energies": {"r²SCAN": 7.48, "r²SCAN+rVV10": 7.33, "PBEsol": 7.03, "RPBE": 7.14}}}, "binding energy, eV": {"static": {"r²SCAN": 1.47, "r²SCAN+rVV10": 1.45, "PBEsol": 1.26, "RPBE": 1.4}, "with zero-point energies": {"r²SCAN": 1.48, "r²SCAN+rVV10": 1.47, "PBEsol": 1.27, "RPBE": 1.42}}, "agreement": "r²SCAN, r²SCAN+rVV10, PBEsol and RPBE put the static binding energy from 1.26 to 1.47 eV, a spread of 14% of r²SCAN's value.", "log₁₀ of the vacancies per host atom that would trap half of the guests": {"100 °C": {"r²SCAN": -20.7, "r²SCAN+rVV10": -20.5, "PBEsol": -17.9, "RPBE": -19.8}, "400 °C": {"r²SCAN": -11.9, "r²SCAN+rVV10": -11.8, "PBEsol": -10.3, "RPBE": -11.4}, "800 °C": {"r²SCAN": -7.8, "r²SCAN+rVV10": -7.7, "PBEsol": -6.8, "RPBE": -7.5}}, "in r²SCAN": {"form": "The guest lies 1.19 Å from the nearest site, which is one of Al. Sites with no atom of their own within 0.7 Å: Al (1.2 Å from the guest), Ni (1.4 Å from the guest). An atom of Al (2.8 Å from the guest) lies off the sites, or shares one.", "guest's nearest atoms' distances, Å": {"Al": [2.45, 2.82, 2.94, 2.94, 3.08, 3.08], "Ni": [2.9]}, "guest's Bader charge, e": -0.23, "guest's Bader volume, Å³": 19.2, "quanta of the guest's vibrations, meV": [13, 19, 27], "relaxation volume, Å³": 15.0, "strain energy of the fixed cell, eV": 0.08, "atoms around the guest (x y z from it, Å)": "Al -2.10 -1.21 -0.32; Al 2.36 1.36 0.73; Ni -1.70 -0.98 2.13; Al 2.71 -1.09 -0.34; Al 0.41 2.89 -0.34; Al -1.62 1.39 -2.23; Al 0.39 -2.10 -2.23; Ni 2.48 -0.81 2.05; Ni 0.54 2.55 2.05; Ni -1.65 -0.95 -2.79; Al 0.42 -2.04 2.77; Al -1.56 1.38 2.77; Al 2.37 1.37 -2.16"}}}, "run_times": ["a perfect crystal, relaxed in r²SCAN in VASP, 4 runs (1 to 5 atoms): 50 to 690 s each on 32 vCPUs (AMD EPYC).", "a perfect crystal, relaxed in PBEsol in VASP, 3 runs (1 to 5 atoms): 27 to 239 s each on 32 vCPUs (AMD EPYC, Intel Xeon).", "a perfect crystal, relaxed in RPBE in VASP, 3 runs (1 to 5 atoms): 27 to 380 s each on 32 vCPUs (AMD EPYC).", "a perfect crystal, relaxed in r²SCAN+rVV10 in VASP, 3 runs (1 to 5 atoms): 52 to 560 s each on 32 vCPUs (AMD EPYC, Intel Xeon).", "a reference gas, relaxed in r²SCAN in VASP, with its vibrations (1 atoms): 55 s on 16 vCPUs (AMD EPYC).", "a reference gas, relaxed in PBEsol in VASP, with its vibrations (1 atoms): 25 s on 16 vCPUs (Intel Xeon).", "a reference gas, relaxed in RPBE in VASP, with its vibrations (1 atoms): 31 s on 16 vCPUs (AMD EPYC).", "a reference gas, relaxed in r²SCAN+rVV10 in VASP, with its vibrations (1 atoms): 80 s on 16 vCPUs (Intel Xeon).", "single points in r²SCAN and r²SCAN+rVV10 in VASP, with Bader charges by critic2, and r²SCAN's levels on the fine mesh, 8 runs (89 to 91 atoms): 1,713 to 4,851 s each on 32 vCPUs (AMD EPYC, Intel Xeon).", "a PBEsol single point in VASP, on the coarse mesh, 8 runs (89 to 91 atoms): 319 to 518 s each on 16 vCPUs (AMD EPYC, Intel Xeon).", "a RPBE single point in VASP, on the coarse mesh, 8 runs (89 to 91 atoms): 296 to 821 s each on 16 vCPUs (AMD EPYC, Intel Xeon).", "a search for forms and paths with the learned potential PET-MAD-S 1.6, which only proposes structures (91 atoms): 1,409 s on 8 vCPUs (AMD EPYC).", "a search for forms and paths with the learned potential PET-OMat-S 1.0, which only proposes structures (91 atoms): 818 s on 8 vCPUs (AMD EPYC).", "the choice of the next runs, with any further paths from the learned potential PET-MAD-S 1.6, 7 runs: 3 to 5 s each on 4 vCPUs (AMD EPYC).", "a r²SCAN single point in VASP, to screen a proposed structure, 92 runs (89 to 91 atoms): 311 to 1,268 s each on 16 vCPUs (AMD EPYC, Intel Xeon).", "a r²SCAN relaxation in VASP, with the guest's force constants, 7 runs (90 to 91 atoms): 1,150 to 2,286 s each on 32 vCPUs (AMD EPYC).", "a r²SCAN search for a saddle in VASP, with the guest's force constants and a descent to its ends, 4 runs (91 atoms): 1,224 to 6,833 s each on 32 vCPUs (AMD EPYC).", "PBEsol single points in VASP, with and without spin, 4 runs (90 to 91 atoms): 729 to 1,004 s each on 16 vCPUs (AMD EPYC, Intel Xeon).", "a search for single sites' forms with the learned potential PET-MAD-S 1.6, which only proposes structures, 2 runs (89 atoms): 272 to 618 s each on 4 vCPUs (AMD EPYC).", "a search for single sites' forms with the learned potential PET-OMat-S 1.0, which only proposes structures, 2 runs (89 atoms): 242 to 351 s each on 4 vCPUs (AMD EPYC).", "a r²SCAN relaxation in VASP, 5 runs (89 atoms): 475 to 718 s each on 32 vCPUs (AMD EPYC, Intel Xeon).", "a search for the guest's forms at a vacancy with the learned potential PET-MAD-S 1.6, which only proposes structures, 4 runs (90 atoms): 288 to 455 s each on 8 vCPUs (AMD EPYC).", "a search for the guest's forms at a vacancy with the learned potential PET-OMat-S 1.0, which only proposes structures, 2 runs (90 atoms): 114 to 268 s each on 8 vCPUs (AMD EPYC, Intel Xeon)."]}